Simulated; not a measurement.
{"formula": "Sc3NTe3", "space_group": "P2_1/c", "property": "effective masses", "method": {"name": "r²SCAN without spin–orbit coupling or phonons, as the bare bands' conductivity masses, averaged over each edge's carriers at 300 K", "program": "The DFT code and BoltzTraP2 26.3.1", "known_error": "In our tests against HSE06 with spin–orbit coupling, r²SCAN's mean masses were 8% off for the electrons of 12 semiconductors and 13% off for the holes of nine, which were mostly too light."}, "notes": ["A carrier's mass is the harmonic mean over directions.", "The distance to the next band is the least at one k-point, among the states within 0.1 eV of the edge.", "Spin–orbit coupling on its heavy atoms can change the masses markedly.", "The remaining notes are on the crystal's structure and ground state.", "With spin–orbit coupling a gap in r²SCAN is usually too narrow, so it needn't be nearer the real one than the gap without."], "caution": "The crystal's structure or ground state is in some doubt; see the notes after the results.", "values": {"electron_mass_mₑ": 1.3, "electron_masses_by_direction_mₑ": {"at 6° from the normal to the ab plane": 0.73, "at 6° from a": 1.5, "along b": 2.8}, "electron_density_of_states_mass_mₑ": 1.9, "effective_density_of_conduction_states_at_300_K_per_cm3": 6.5e+19, "conduction_bottom_at": "Γ", "distance_to_the_next_conduction_band_eV": 0.0, "hole_mass_mₑ": 0.4, "hole_masses_by_direction_mₑ": {"at 13° from the normal to the bc plane": 0.22, "at 13° from c": 0.53, "along b": 1.0}, "hole_density_of_states_mass_mₑ": 0.46, "effective_density_of_valence_states_at_300_K_per_cm3": 7.8e+18, "valence_top_at": "Γ", "distance_to_the_next_valence_band_eV": 0.17}, "structure": {"cell": {"a": 7.679, "b": 11.37, "c": 8.217, "beta": 108.58}, "sites": [["Sc", "4e", 0.0963, 0.0227, 0.3664], ["Sc", "4e", 0.2636, 0.7085, 0.1417], ["Sc", "4e", 0.3378, 0.0836, 0.7915], ["N", "4e", 0.1739, 0.5357, 0.1207], ["Te", "4e", 0.0096, 0.2339, 0.6944], ["Te", "4e", 0.2777, 0.5192, 0.5924], ["Te", "4e", 0.4528, 0.2007, 0.523]], "relaxed_in": "r²SCAN", "starting_structure": "a guess, made by putting other elements into another crystal's structure, and relaxing or resizing it with learned potentials"}, "ground_state": {"method": "r²SCAN", "program": "dft", "energy_above_hull_meV_per_atom": 80, "magnetic_order": "none"}, "notes_on_the_results": {"notes": ["The remaining notes are on the crystal's structure and ground state.", "The ground state's band edges weren't searched for again with spin–orbit coupling, so its gap with that may be too wide.", "Without spin–orbit coupling, a narrow gap in r²SCAN of a compound of Sb, Te, Hg or Tl can be too wide as well as too narrow."]}, "run_times": {"this_property": ["r²SCAN single point with band energies, 6 runs (28 atoms, 40 k-points): from 34 s (bands at 195 k-points) to 3.5 min (bands at 320 k-points) on 16 vCPUs, summing to 7.4 min.", "BoltzTraP2, band interpolation and Boltzmann transport (28 atoms, 9 bands, 578 irreducible k-points): 16 s on 4 vCPUs (Intel Xeon).", "Together these used 2.0 vCPU-hours."]}}